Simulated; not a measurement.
{"material": "C2/c Y₂SiO₅(10-1) on R-3m AgScO₂(01-12)", "family": "junctions of semiconductors and insulators", "design": {"substrate": "AgScO2", "film": "Y2SiO5", "fit": 1}, "method": "One abrupt interface between two stoichiometric slabs in vacuum, at 0 K, with the film strained to the substrate. Indices are on the axes of each space group's standard setting. Each crystal was relaxed beforehand in r²SCAN+rVV10 in VASP. The learned potential PET-MAD ranked its faces and endings, and with D3 chose the arrangement, and but for magnetic metals and some other magnets set the film's thinning and inner displacements and each slab's far face, which DFT holds as they are. r²SCAN+rVV10 in our DFT code (PAW, 480 eV, dipole correction) relaxed up to 6 Å on each side of the interface, and the same atoms of each slab alone, for up to three pairs of endings. The values are those of the pair with the highest work of separation less the cost of its two cuts, which is the potential's less what the bare slabs gain in DFT. Band edges are those of the unstrained bulk crystals in HSE06, plus any spin–orbit shift from r²SCAN in VASP, lined up by the atoms' potentials in each slab's middle, and followed to the interface along any field there.", "check_against_measurements": {"summary": "The valence offsets were compared with published measurements on 103 pairs, whatever face was measured, and the conduction offsets on 40, many of them derived from measured gaps. They were 0.91 and 0.93 eV off (root mean square). Half of the valence offsets were within 0.38 eV, but 19 missed by over 1 eV, and the worst by 3.9 eV. Sorted afterwards, those with a face that is said to be made neutral by a partly filled plane, or with a warning of a field, did no better than predicting no change, and those with a gap of over 6 eV were about 1.2 eV off. The work and the dipole are unchecked. About a fifth of the library was added after this comparison: most of its magnets, ordered alloys and semimetals, every crystal of over 24 atoms, and those with Pr, Nd or a noble gas.", "properties": {"valence offset": {"bar": "missed, with a mean error in a change of 0.92 eV, against a bar of 0.35 and 1.76 for predicting no change", "least_change_taken_as_resolved": "0.95 eV"}, "conduction offset": {"bar": "missed, with a mean error in a change of 0.70 eV, against a bar of 0.35 and 1.42 for predicting no change", "least_change_taken_as_resolved": "0.95 eV"}}}, "known_limit": "Our DFT code often warns that a k-mesh, which is shifted off Γ, lacks the crystal's symmetry. For 107 bulk crystals with that warning, the HSE06 gaps were within 0.1 eV of VASP's. Its effect on the slabs is untested.", "warnings": ["Only those faces of Y₂SiO₅ that have small cells were tried, so it may have one of lower energy.", "Nothing tests how far the two crystals would react in time, or whether this interface could be grown. Other faces, endings or oxygen contents can give very different values."], "substrate": {"formula": "AgScO2", "space_group": "R-3m", "lattice_lengths_A": [3.199, 3.199, 18.572], "face": "(01-12)", "cells_in_the_ending": 1, "outer_planes_before_relaxing": "O, AgSc at 0.6 Å, O at 1.2 Å, O at 2.7 Å", "on_the_relaxed_bare_face": "each element's outermost atom lies at a depth of 0.0 Å for O, 0.6 Å for Sc and 0.6 Å for Ag", "hse06_gap_eV": 3.52, "r2scan_rvv10_gap_without_spin_orbit_coupling_eV": 2.52, "spin_orbit_coupling_included": true, "bare_ionisation_energy_eV": 6.1, "bare_electron_affinity_eV": 2.58}, "film": {"formula": "Y2SiO5", "space_group": "C2/c", "lattice_lengths_A": [14.412, 6.704, 10.377], "face": "(10-1)", "cells_in_the_ending": 1, "outer_planes_before_relaxing": "O₄, Y₂ at 0.4 Å, Si₂O₂ at 1.0 Å, Y₂O₂ at 1.7 Å", "on_the_relaxed_bare_face": "each element's outermost atom lies at a depth of 0.0 Å for O, 0.7 Å for Y and 0.9 Å for Si", "note": "The lattice lengths are the unstrained crystal's, and the bare levels the strained film's.", "hse06_gap_eV": 6.56, "r2scan_rvv10_gap_without_spin_orbit_coupling_eV": 5.42, "spin_orbit_coupling_included": true, "bare_ionisation_energy_eV": 7.87, "bare_electron_affinity_eV": 1.31}, "fit": "1 cell of Y₂SiO₅(10-1) on 4 of AgScO₂(01-12), with [010] along [01-1-1], in 82.7 Å² and 240 atoms; the film is strained by +2.5% and −3.6% in the plane and +0.2% along its normal", "values": {"valence_offset_eV": -1.46, "conduction_offset_eV": 1.58, "work_of_separation_J_per_m2": 1.15, "shortest_distance_across_A": 2.14, "interface_dipole_eV": 0.32, "alignment": "straddling (type I), with the lower conduction edge in AgScO₂ and the higher valence edge in AgScO₂"}, "standard_errors": {}, "definitions": {"valence_offset_eV": "The film's valence edge less the substrate's.", "conduction_offset_eV": "The film's conduction edge less the substrate's.", "work_of_separation_J_per_m2": "The energy to part the interface into two relaxed slabs, with the film still strained.", "shortest_distance_across_A": "The shortest distance between an atom of the substrate and one of the film.", "interface_dipole_eV": "How far joining raises the film's levels against the substrate's, from where a common vacuum level puts them."}, "search": ["the learned potential PET-MAD, with D3's dispersion, relaxed 32 placings of 2 pairs of endings, and has a work of separation of 1.23 J/m² for this one", "AgScO₂ ends, before relaxing and in one cell of its face, in O, AgSc at 0.6 Å, O at 1.2 Å, O at 2.7 Å", "Y₂SiO₅ ends, before relaxing and in one cell of its face, in O₄, Y₂ at 0.4 Å, Si₂O₂ at 1.0 Å, Y₂O₂ at 1.7 Å"], "other_endings": ["in the same DFT with Y₂SiO₅ ending in O₂, Y₂O₂ at 0.4 Å, Si₂O₂ at 1.2 Å, Y₂O₂ at 1.8 Å, which ranks 0.26 J/m² behind: valence offset −1.64 eV, conduction offset +1.40 eV, dipole −0.40 eV and work of separation 0.96 J/m², with a bare ionisation energy of 7.34 eV for Y₂SiO₅ and O–Sc nearest across (its joined cell's furthest atom, of O, moved 0.96 Å)"], "bonding": "shortest distance across 2.14 Å (O–Sc, the film's atom first); contacts within 1.17 times their covalent radii and 0.7 Å of both atoms' shortest: O–Sc 4.8 per nm² at 2.14–2.22 Å, Y–O 6.0 per nm² at 2.29–2.84 Å, Y–Ag 2.4 per nm² at 2.97–3.14 Å", "structure": {"cell_A": [[0.0, 6.46, 0.0], [-12.798, 0.0, 0.0], [0.0, 0.0, 50.4]], "symbols": "O Ag Sc O O Ag Sc O O Ag Sc O O Ag Sc O O Ag Sc O O Ag Sc O O Ag Sc O O Ag Sc O O Ag Sc O O Ag Sc O O Ag Sc O O Ag Sc O O Ag Sc O O Ag Sc O O Ag Sc O O Ag Sc O O Ag Sc O O Ag Sc O O Ag Sc O O Ag Sc O O Ag Sc O O Ag Sc O O Ag Sc O O Ag Sc O O Ag Sc O O Ag Sc O O Ag Sc O O Ag Sc O O O O O Y Y O O Si Si Y Y O O O O O O O O Y Y Si Si O O Y Y O O O O O O O O Y Y O O Si Si Y Y O O O O O O O O Y Y Si Si O O Y Y O O O O O O O O Y Y O O Si Si Y Y O O O O O O O O Y Y Si Si O O Y Y O O O O O O O O Y Y O O Si Si Y Y O O O O O O O O Y Y Si Si O O Y Y O O O O", "substrate_atoms": 112, "positions_from_the_learned_potential_A": [[-6.4, 3.62, 6.52], [-6.4, 1.65, 7.1], [-8.0, 4.68, 7.11], [-6.4, 6.08, 7.54], [-8.0, 4.47, 9.12], [-8.0, 2.49, 9.7], [-6.4, 5.76, 9.63], [-8.0, 0.5, 10.24], [-6.4, 5.27, 11.7], [-6.4, 3.29, 12.29], [-8.0, 0.06, 12.29], [-6.4, 1.31, 12.88], [-8.0, 6.06, 14.35], [-8.0, 4.08, 14.94], [-6.4, 0.85, 14.94], [-8.0, 2.1, 15.53], [-9.6, 0.4, 17.01], [-6.4, 4.88, 17.6], [-8.0, 1.65, 17.6], [-6.4, 2.9, 18.19], [-7.99, 1.13, 19.65], [-7.96, 5.57, 20.24], [-6.38, 2.32, 20.31], [-7.97, 3.56, 20.88], [-9.78, 1.94, 22.22], [-9.59, 6.26, 22.61], [-8.07, 2.98, 22.85], [-6.51, 4.07, 23.58], [-3.2, 3.62, 6.52], [-3.2, 1.65, 7.1], [-4.8, 4.68, 7.11], [-3.2, 6.08, 7.54], [-4.8, 4.47, 9.12], [-4.8, 2.49, 9.7], [-3.2, 5.76, 9.63], [-4.8, 0.5, 10.24], [-3.2, 5.27, 11.7], [-3.2, 3.29, 12.29], [-4.8, 0.06, 12.29], [-3.2, 1.31, 12.88], [-4.8, 6.06, 14.35], [-4.8, 4.08, 14.94], [-3.2, 0.85, 14.94], [-4.8, 2.1, 15.53], [-6.4, 0.4, 17.01], [-3.2, 4.88, 17.6], [-4.8, 1.65, 17.6], [-3.2, 2.9, 18.19], [-4.76, 1.21, 19.65], [-4.84, 5.68, 20.2], [-3.21, 2.51, 20.24], [-4.87, 3.72, 20.81], [-6.26, 1.79, 22.44], [-6.47, 6.11, 22.83], [-4.72, 3.56, 22.87], [-3.11, 4.8, 23.52], [-0.0, 3.62, 6.52], [-0.0, 1.65, 7.1], [-1.6, 4.68, 7.11], [-12.8, 6.08, 7.54], [-1.6, 4.47, 9.12], [-1.6, 2.49, 9.7], [-0.0, 5.76, 9.63], [-1.6, 0.5, 10.24], [-0.0, 5.27, 11.7], [-0.0, 3.29, 12.29], [-1.6, 0.06, 12.29], [-0.0, 1.31, 12.88], [-1.6, 6.06, 14.35], [-1.6, 4.08, 14.94], [-0.0, 0.85, 14.94], [-1.6, 2.1, 15.53], [-3.2, 0.4, 17.01], [-0.0, 4.88, 17.6], [-1.6, 1.65, 17.6], [-0.0, 2.9, 18.19], [-1.59, 1.26, 19.67], [-1.67, 5.7, 20.08], [-12.78, 2.52, 20.24], [-1.59, 3.75, 20.75], [-3.22, 2.24, 22.27], [-3.15, 0.22, 22.66], [-1.58, 3.52, 22.83], [-0.03, 4.72, 23.17], [-9.6, 3.62, 6.52], [-9.6, 1.65, 7.1], [-11.2, 4.68, 7.11], [-9.6, 6.08, 7.54], [-11.2, 4.47, 9.12], [-11.2, 2.49, 9.7], [-9.6, 5.76, 9.63], [-11.2, 0.5, 10.24], [-9.6, 5.27, 11.7], [-9.6, 3.29, 12.29], [-11.2, 0.06, 12.29], [-9.6, 1.31, 12.88], [-11.2, 6.06, 14.35], [-11.2, 4.08, 14.94], [-9.6, 0.85, 14.94], [-11.2, 2.1, 15.53], [-12.8, 0.4, 17.01], [-9.6, 4.88, 17.6], [-11.2, 1.65, 17.6], [-9.6, 2.9, 18.19], [-11.25, 1.21, 19.64], [-11.14, 5.67, 20.1], [-9.62, 2.39, 20.26], [-11.17, 3.73, 20.79], [-12.76, 2.14, 22.42], [-0.04, 0.07, 22.25], [-11.22, 3.51, 22.92], [-9.46, 4.28, 23.62], [-5.02, 4.52, 43.88], [-11.42, 5.06, 43.88], [-2.49, 3.16, 43.76], [-8.89, 6.41, 43.76], [-7.13, 4.8, 43.37], [-0.73, 4.77, 43.36], [-1.06, 0.4, 43.15], [-7.46, 2.72, 43.15], [-3.77, 3.93, 43.07], [-10.16, 5.65, 43.07], [-9.49, 2.18, 42.45], [-3.09, 0.94, 42.46], [-2.97, 5.15, 42.28], [-9.37, 4.44, 42.27], [-10.64, 0.28, 41.92], [-4.24, 2.85, 41.91], [-11.8, 2.82, 41.81], [-5.39, 0.31, 41.81], [-6.63, 4.51, 41.22], [-0.23, 5.07, 41.22], [-12.72, 0.84, 41.28], [-6.32, 2.28, 41.28], [-5.89, 5.82, 40.57], [-12.29, 3.76, 40.56], [-8.54, 2.46, 40.53], [-2.14, 0.66, 40.53], [-2.46, 4.83, 40.06], [-8.85, 4.75, 40.06], [-7.23, 0.03, 39.91], [-0.83, 3.08, 39.9], [-4.68, 5.49, 39.57], [-11.08, 4.09, 39.57], [-12.35, 0.88, 39.0], [-5.95, 2.24, 39.0], [-9.8, 6.37, 38.71], [-3.4, 3.21, 38.7], [-1.79, 1.53, 38.53], [-8.19, 1.58, 38.53], [-8.55, 3.82, 38.08], [-2.15, 5.75, 38.08], [-11.13, 0.55, 38.0], [-4.73, 2.56, 38.0], [-4.33, 5.53, 37.34], [-10.72, 4.04, 37.34], [-10.45, 1.84, 37.26], [-4.07, 1.27, 37.26], [-5.24, 3.54, 36.81], [-11.65, 6.02, 36.81], [-6.51, 6.03, 36.7], [-0.11, 3.55, 36.7], [-1.3, 1.27, 36.26], [-7.69, 1.84, 36.26], [-7.43, 4.04, 36.17], [-1.04, 5.53, 36.18], [-0.63, 2.56, 35.51], [-7.03, 0.55, 35.51], [-3.21, 5.75, 35.43], [-9.61, 3.82, 35.43], [-9.97, 1.58, 34.98], [-3.57, 1.53, 34.98], [-1.96, 3.19, 34.8], [-8.36, 6.36, 34.81], [-12.21, 2.24, 34.51], [-5.82, 0.9, 34.51], [-7.1, 4.1, 33.92], [-0.7, 5.44, 33.93], [-4.55, 3.14, 33.63], [-10.95, 6.44, 33.63], [-9.34, 4.76, 33.46], [-2.94, 4.81, 33.46], [-3.3, 0.59, 33.01], [-9.69, 2.52, 33.01], [-5.88, 3.78, 32.93], [-12.28, 5.79, 32.93], [-11.88, 2.3, 32.27], [-5.47, 0.81, 32.26], [-5.2, 5.07, 32.18], [-11.61, 4.5, 32.18], [-12.79, 0.31, 31.73], [-6.4, 2.79, 31.73], [-1.26, 2.8, 31.63], [-7.65, 0.32, 31.63], [-8.85, 4.5, 31.19], [-2.44, 5.07, 31.19], [-2.18, 0.81, 31.1], [-8.58, 2.3, 31.1], [-8.17, 5.79, 30.44], [-1.78, 3.78, 30.44], [-10.76, 2.52, 30.36], [-4.36, 0.59, 30.36], [-4.72, 4.81, 29.91], [-11.12, 4.76, 29.91], [-9.51, 6.46, 29.75], [-3.11, 3.09, 29.79], [-6.97, 5.46, 29.42], [-0.58, 4.08, 29.39], [-1.85, 0.73, 28.86], [-8.26, 2.36, 28.93], [-12.1, 6.32, 28.55], [-5.67, 3.24, 28.59], [-4.11, 1.48, 28.43], [-10.55, 1.61, 28.45], [-10.83, 3.91, 27.84], [-4.39, 5.67, 27.88], [-0.63, 0.51, 27.85], [-7.01, 2.56, 27.95], [-6.5, 5.46, 27.12], [-0.12, 4.05, 27.1], [-12.77, 1.86, 27.2], [-6.34, 1.22, 27.33], [-7.37, 3.43, 26.59], [-0.94, 6.09, 26.47], [-8.51, 5.91, 26.22], [-2.37, 3.72, 26.58], [-3.22, 1.22, 26.42], [-9.61, 1.82, 26.55], [-9.63, 3.96, 25.88], [-3.39, 5.58, 25.82], [-2.88, 2.54, 25.59], [-9.25, 0.68, 25.48], [-5.43, 6.21, 25.28], [-11.63, 3.19, 25.07], [-12.53, 1.24, 24.96], [-6.14, 1.76, 25.1], [-4.31, 3.01, 24.96], [-10.66, 0.08, 24.92], [-1.69, 2.24, 24.54], [-8.25, 1.48, 24.46]], "relaxed_positions_A": [[-6.4, 3.62, 6.52], [-6.4, 1.65, 7.1], [-8.0, 4.68, 7.11], [-6.4, 6.08, 7.54], [-8.0, 4.47, 9.12], [-8.0, 2.49, 9.7], [-6.4, 5.76, 9.63], [-8.0, 0.5, 10.24], [-6.4, 5.27, 11.7], [-6.4, 3.29, 12.29], [-8.0, 0.06, 12.29], [-6.4, 1.31, 12.88], [-8.0, 6.06, 14.35], [-8.0, 4.08, 14.94], [-6.4, 0.85, 14.94], [-8.0, 2.1, 15.53], [-9.6, 0.4, 17.01], [-6.4, 4.88, 17.6], [-8.0, 1.65, 17.6], [-6.4, 2.9, 18.19], [-7.99, 1.11, 19.65], [-7.97, 5.55, 20.24], [-6.38, 2.31, 20.32], [-7.98, 3.54, 20.88], [-9.79, 1.91, 22.23], [-9.59, 6.23, 22.61], [-8.06, 2.94, 22.86], [-6.52, 4.07, 23.56], [-3.2, 3.62, 6.52], [-3.2, 1.65, 7.1], [-4.8, 4.68, 7.11], [-3.2, 6.08, 7.54], [-4.8, 4.47, 9.12], [-4.8, 2.49, 9.7], [-3.2, 5.76, 9.63], [-4.8, 0.5, 10.24], [-3.2, 5.27, 11.7], [-3.2, 3.29, 12.29], [-4.8, 0.06, 12.29], [-3.2, 1.31, 12.88], [-4.8, 6.06, 14.35], [-4.8, 4.08, 14.94], [-3.2, 0.85, 14.94], [-4.8, 2.1, 15.53], [-6.4, 0.4, 17.01], [-3.2, 4.88, 17.6], [-4.8, 1.65, 17.6], [-3.2, 2.9, 18.19], [-4.76, 1.19, 19.65], [-4.84, 5.67, 20.2], [-3.21, 2.49, 20.24], [-4.87, 3.71, 20.8], [-6.26, 1.77, 22.43], [-6.48, 6.09, 22.83], [-4.72, 3.56, 22.87], [-3.11, 4.79, 23.52], [-0.0, 3.62, 6.52], [-0.0, 1.65, 7.1], [-1.6, 4.68, 7.11], [-12.8, 6.08, 7.54], [-1.6, 4.47, 9.12], [-1.6, 2.49, 9.7], [-0.0, 5.76, 9.63], [-1.6, 0.5, 10.24], [0.0, 5.27, 11.7], [0.0, 3.29, 12.29], [-1.6, 0.06, 12.29], [0.0, 1.31, 12.88], [-1.6, 6.06, 14.35], [-1.6, 4.08, 14.94], [0.0, 0.85, 14.94], [-1.6, 2.1, 15.53], [-3.2, 0.4, 17.01], [0.0, 4.88, 17.6], [-1.6, 1.65, 17.6], [0.0, 2.9, 18.19], [-1.59, 1.24, 19.67], [-1.66, 5.69, 20.1], [-12.78, 2.5, 20.25], [-1.6, 3.73, 20.75], [-3.23, 2.22, 22.26], [-3.18, 0.2, 22.66], [-1.58, 3.49, 22.83], [-0.03, 4.7, 23.13], [-9.6, 3.62, 6.52], [-9.6, 1.65, 7.1], [-11.2, 4.68, 7.11], [-9.6, 6.08, 7.54], [-11.2, 4.47, 9.12], [-11.2, 2.49, 9.7], [-9.6, 5.76, 9.63], [-11.2, 0.5, 10.24], [-9.6, 5.27, 11.7], [-9.6, 3.29, 12.29], [-11.2, 0.06, 12.29], [-9.6, 1.31, 12.88], [-11.2, 6.06, 14.35], [-11.2, 4.08, 14.94], [-9.6, 0.85, 14.94], [-11.2, 2.1, 15.53], [-12.8, 0.4, 17.01], [-9.6, 4.88, 17.6], [-11.2, 1.65, 17.6], [-9.6, 2.9, 18.19], [-11.24, 1.2, 19.63], [-11.15, 5.66, 20.11], [-9.62, 2.38, 20.26], [-11.16, 3.72, 20.78], [-12.75, 2.13, 22.41], [-0.04, 0.07, 22.3], [-11.22, 3.5, 22.92], [-9.45, 4.25, 23.63], [-5.01, 4.52, 43.89], [-11.41, 5.05, 43.89], [-2.49, 3.16, 43.77], [-8.88, 6.41, 43.77], [-7.13, 4.8, 43.38], [-0.73, 4.77, 43.38], [-1.05, 0.4, 43.16], [-7.46, 2.71, 43.17], [-3.76, 3.92, 43.08], [-10.16, 5.65, 43.08], [-9.49, 2.18, 42.46], [-3.08, 0.94, 42.47], [-2.97, 5.14, 42.29], [-9.37, 4.43, 42.29], [-10.64, 0.27, 41.93], [-4.24, 2.85, 41.92], [-11.79, 2.82, 41.82], [-5.39, 0.3, 41.82], [-6.62, 4.51, 41.24], [-0.23, 5.07, 41.23], [-12.72, 0.84, 41.29], [-6.32, 2.28, 41.29], [-5.89, 5.82, 40.58], [-12.29, 3.75, 40.57], [-8.54, 2.46, 40.55], [-2.14, 0.66, 40.55], [-2.45, 4.83, 40.07], [-8.85, 4.75, 40.07], [-7.23, 0.03, 39.92], [-0.83, 3.08, 39.92], [-4.68, 5.49, 39.59], [-11.07, 4.09, 39.58], [-12.35, 0.87, 39.01], [-5.95, 2.24, 39.02], [-9.8, 6.37, 38.72], [-3.4, 3.21, 38.72], [-1.79, 1.53, 38.55], [-8.19, 1.58, 38.55], [-8.55, 3.82, 38.09], [-2.15, 5.75, 38.09], [-11.13, 0.55, 38.01], [-4.73, 2.56, 38.02], [-4.33, 5.53, 37.35], [-10.72, 4.04, 37.35], [-10.45, 1.84, 37.27], [-4.06, 1.27, 37.27], [-5.24, 3.54, 36.82], [-11.65, 6.02, 36.82], [-6.51, 6.02, 36.72], [-0.1, 3.55, 36.71], [-1.3, 1.27, 36.28], [-7.69, 1.84, 36.27], [-7.43, 4.04, 36.19], [-1.03, 5.53, 36.19], [-0.63, 2.56, 35.53], [-7.03, 0.55, 35.52], [-3.21, 5.75, 35.45], [-9.61, 3.81, 35.45], [-9.97, 1.58, 34.99], [-3.57, 1.53, 34.99], [-1.96, 3.19, 34.82], [-8.36, 6.35, 34.83], [-12.21, 2.23, 34.53], [-5.81, 0.9, 34.52], [-7.1, 4.1, 33.94], [-0.69, 5.44, 33.94], [-4.54, 3.14, 33.65], [-10.94, 6.44, 33.64], [-9.34, 4.76, 33.47], [-2.93, 4.81, 33.47], [-3.29, 0.59, 33.02], [-9.69, 2.52, 33.02], [-5.88, 3.78, 32.94], [-12.28, 5.79, 32.94], [-11.87, 2.3, 32.28], [-5.47, 0.81, 32.28], [-5.2, 5.07, 32.2], [-11.61, 4.5, 32.2], [-12.79, 0.31, 31.75], [-6.4, 2.79, 31.75], [-1.26, 2.79, 31.64], [-7.65, 0.32, 31.64], [-8.85, 4.5, 31.2], [-2.44, 5.07, 31.2], [-2.17, 0.81, 31.11], [-8.58, 2.3, 31.12], [-8.17, 5.79, 30.45], [-1.77, 3.78, 30.45], [-10.75, 2.52, 30.37], [-4.36, 0.58, 30.37], [-4.72, 4.81, 29.92], [-11.12, 4.76, 29.92], [-9.51, 6.45, 29.76], [-3.1, 3.09, 29.79], [-6.96, 5.46, 29.43], [-0.57, 4.08, 29.4], [-1.85, 0.73, 28.87], [-8.26, 2.36, 28.93], [-12.09, 6.32, 28.56], [-5.67, 3.23, 28.6], [-4.1, 1.47, 28.44], [-10.54, 1.6, 28.46], [-10.82, 3.91, 27.86], [-4.37, 5.66, 27.89], [-0.62, 0.52, 27.87], [-7.01, 2.55, 27.96], [-6.48, 5.44, 27.14], [-0.1, 4.06, 27.1], [-12.76, 1.87, 27.23], [-6.33, 1.2, 27.35], [-7.36, 3.41, 26.59], [-0.93, 6.11, 26.49], [-8.5, 5.9, 26.25], [-2.34, 3.71, 26.56], [-3.23, 1.21, 26.42], [-9.64, 1.82, 26.53], [-9.63, 3.96, 25.89], [-3.38, 5.56, 25.83], [-2.87, 2.53, 25.59], [-9.25, 0.66, 25.49], [-5.43, 6.18, 25.29], [-11.65, 3.21, 25.09], [-12.5, 1.25, 25.02], [-6.12, 1.74, 25.13], [-4.31, 3.0, 24.95], [-10.65, 0.05, 24.93], [-1.69, 2.21, 24.54], [-8.23, 1.44, 24.46]], "largest_force_eV_per_A": 0.014}, "run_times": ["structure search with the learned potential PET-MAD and D3 (240 atoms): 653 s on 16 vCPUs (AMD EPYC).", "r²SCAN+rVV10 potentials and edges of a bulk crystal in our DFT code, 2 runs (4 to 32 atoms): 5 to 22 s each on 16 vCPUs (AMD EPYC, Intel Xeon).", "HSE06 band edges of a bulk crystal in our DFT code (4 atoms): 9 s on 16 vCPUs (AMD EPYC).", "HSE06 band edges of a bulk crystal in our DFT code (32 atoms): 7 s on 60 vCPUs (AMD EPYC).", "r²SCAN+rVV10 relaxation of a slab in our DFT code, 5 runs (112 to 240 atoms): 258 to 1,221 s each on 16 vCPUs (AMD EPYC, Intel Xeon).", "r²SCAN+rVV10 single point of a slab in our DFT code, 5 runs (112 to 240 atoms): 62 to 501 s each on 16 vCPUs (AMD EPYC, Intel Xeon)."]}